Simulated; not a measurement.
{"property": "nucleation of a metal on a surface: a small cluster, flat against heaped", "metal": "W", "atoms": 6, "substrate": "Ti(0001)", "series": ["W clusters on Ti(0001), by the number of atoms", "Clusters of 6 atoms on Ti(0001), by the metal", "Clusters of 6 W atoms, by the substrate"], "slab": "The slab was cut from the bulk crystal, and its lowest 32 atoms are held. Its cell has 64 atoms.", "method": "Plane-wave PAW DFT, with a dipole correction, a 3×3 k-mesh and 0.15 eV of Gaussian smearing, from which the energies are extrapolated to none. PBEsol (cutoff 420 eV) chose the structures. r²SCAN+rVV10 (450 eV) and RPBE (420 eV) relaxed those again wherever they give a value, with no wider search. Each of these has its own lattice constant, with r²SCAN+rVV10's c/a. In the DFT code each final energy had a search for lower electronic states with collinear spins, which doesn't try every magnetic order. There is no spin–orbit, zero-point or thermal term, and no vibrations were calculated. The free atom is in each method's lowest state, which needn't be the real atom's.", "search": "The learned potentials PET-MAD-S v1.6.0 and PET-OMat-S v1.0.0 (with D3) relaxed 260 random, grown and altered starts, and any that split or came within 4.3 Å of its periodic image was dropped. PBEsol at 420 eV on a 2×2 k-mesh shifted off Γ began to relax 21 of their low structures, and went on with 8, of which 4 had the full settings. A potential also chose some of the relaxations' steps, but every structure here ends on DFT's own forces (at most 0.06 eV/Å, or 0.08 in the other relaxed methods).", "definitions": "A cluster is heaped if an atom sits on top of others, or stands over 1.2 Å above one and clearly further from the slab, so an upright one counts. Any other is called flat, and can be tilted, puckered or even three-dimensional. Either may be a saddle. One under which a bond of the slab has parted counts apart, as reacted. Reactions, alloying and defects weren't searched for. But for their difference, the energies are of the lower of flat and heaped, and a positive binding is a gain.", "known_errors": "This method missed our own marks against measurements. In r²SCAN+rVV10, dimers' binding on metals had a median error of 47% (0.09 eV; always guessing the measured median gives 34%), too strong in 6 of 14, with the right sign in 10 of 11 changes over 0.1 eV. Lone atoms' binding, nearly all on metals, had a median error of 26% (0.53 eV; always guessing the measured median gives 15%), too strong in 21 of 26, with the right sign in 48 of 62 changes over 0.1 eV. Whether the flat cluster of six is the lower gave the observed wetting in 50 of 59 pairs, and wrongly said 'wets' in 9 and 'does not wet' in 0, while guessing that metals alone are wetted gets 50. No nitride, silica or passivated face was among these. A search of twice the effort from another seed, on 25 random pairs of this sort, ended over 0.1 eV lower for 8 of 129 structures and as much higher for 1 (by at most 1.2 eV, or 11% of that one's binding against free atoms). It found 6 forms that the first hadn't, and missed 3. With a denser mesh (and a metal one layer thicker) or a wider sheet, the binding per atom of 12 clusters of four against free atoms moved by at most 0.09 eV (2%). Heaped less flat moved by at most 0.11 eV (10% of its mean size), but for one case whose new search missed the lowest heap, by 2.0 eV.", "doubts": ["Some of these results are doubtful; see the notes after them."], "energies_eV": {"heaped less flat, for the whole cluster (positive if flat is lower)": {"PBEsol": 0.47, "r²SCAN+rVV10": 0.37, "RPBE": 0.4}, "binding per atom, against lone adatoms": {"PBEsol": 0.99, "r²SCAN+rVV10": 1.19, "RPBE": 0.96}, "binding of the last atom, against a lone adatom": {"PBEsol": 1.24, "r²SCAN+rVV10": 1.45, "RPBE": 1.11}, "energy per atom over the bulk metal": {"PBEsol": 1.35, "r²SCAN+rVV10": 1.68, "RPBE": 1.29}, "binding per atom, against free atoms": {"PBEsol": 7.8, "r²SCAN+rVV10": 6.67, "RPBE": 6.37}, "binding against two clusters, of 4 and 2 atoms": {"PBEsol": 1.34, "r²SCAN+rVV10": 1.61, "RPBE": 1.27}, "binding against two clusters, of 3 and 3 atoms": {"PBEsol": 1.31, "r²SCAN+rVV10": 1.35, "RPBE": 1.16}}, "agreement_on_the_sign": {"heaped less flat, for the whole cluster (positive if flat is lower)": "all 3 methods agree", "binding per atom, against lone adatoms": "all 3 methods agree"}, "reacted_over_the_lowest_intact_in_PBEsol_eV": -0.49, "structures_in_PBEsol": {"surface_cell_ang": [[11.6, 0.0], [5.8, 10.05]], "flat": {"shape": "planar", "raised_atoms": 0, "distances_between_neighbours_ang": [2.49, 2.51, 2.52, 2.54, 2.62, 2.65, 2.74, 2.8, 3.2], "each_atom's_nearest_in_the_slab_ang": ["Ti 2.60, Ti 2.65, Ti 2.90", "Ti 2.50, Ti 2.69", "Ti 2.50", "Ti 2.45, Ti 2.58, Ti 2.70", "Ti 2.51, Ti 2.54, Ti 2.81", "Ti 2.48, Ti 2.54, Ti 2.70"], "heights_over_the_clean_slab's_highest_atom_but_H_ang": [2.04, 2.06, 1.98, 1.84, 1.89, 1.83], "largest_move_of_a_slab_atom_but_H_ang": 0.46, "atoms'_Hirshfeld_moments_muB": [0.0, 0.0, 0.0, 0.0, 0.0, 0.0], "moment_of_the_cell_muB": 10.5, "work_function_eV": 4.2, "binding_within_the_cluster_lifted_off_and_frozen_eV": 22.05, "binding_of_that_frozen_cluster_to_the_slab_eV": 24.73, "distance_to_its_periodic_image_ang": 6.7, "atoms_from_its_middle_ang": ["W -1.74 -0.20 0.10", "W 1.29 -1.22 0.12", "W 0.37 1.13 0.04", "W 3.10 0.50 -0.10", "W -0.96 -2.61 -0.05", "W -2.05 2.40 -0.11"], "nearest_slab_atoms_ang": ["Ti 4.49 1.03 -2.05", "Ti -2.99 3.58 -2.08", "Ti 1.59 1.02 -2.13", "Ti -0.04 -1.26 -1.99", "Ti -1.44 -3.99 -2.10", "Ti -1.52 1.04 -2.18", "Ti -2.88 -1.60 -1.83", "Ti 2.95 -1.43 -1.98", "Ti -0.10 3.38 -1.69", "Ti -4.17 1.08 -1.61", "Ti 1.28 -3.74 -1.62", "Ti 2.92 3.32 -1.70"]}, "heaped": {"shape": "three-dimensional", "raised_atoms": 1, "distances_between_neighbours_ang": [2.42, 2.47, 2.55, 2.56, 2.57, 2.6, 2.65, 2.82, 2.92, 2.93], "each_atom's_nearest_in_the_slab_ang": ["Ti 2.48, Ti 2.63", "Ti 2.45, Ti 2.52", "Ti 2.57, Ti 2.61, Ti 2.93", "Ti 2.47, Ti 2.61", "Ti 2.55, Ti 2.57", "Ti 2.83"], "heights_over_the_clean_slab's_highest_atom_but_H_ang": [2.1, 1.85, 1.95, 2.02, 1.91, 3.13], "largest_move_of_a_slab_atom_but_H_ang": 0.42, "atoms'_Hirshfeld_moments_muB": [0.0, 0.0, 0.0, 0.0, 0.0, 0.0], "moment_of_the_cell_muB": 10.9, "work_function_eV": 4.1, "binding_within_the_cluster_lifted_off_and_frozen_eV": 25.0, "binding_of_that_frozen_cluster_to_the_slab_eV": 21.3, "distance_to_its_periodic_image_ang": 7.2, "atoms_from_its_middle_ang": ["W 2.23 -0.68 -0.06", "W 1.11 2.00 -0.31", "W -1.93 -0.92 -0.21", "W -1.79 1.63 -0.14", "W 0.35 -2.28 -0.25", "W 0.03 0.25 0.97"], "nearest_slab_atoms_ang": ["Ti 1.82 2.99 -2.43", "Ti -0.92 2.93 -2.05", "Ti 3.11 0.57 -2.00", "Ti 0.20 0.23 -1.85", "Ti 1.85 -2.01 -2.30", "Ti -1.15 -2.15 -2.34", "Ti -2.53 0.45 -2.35", "Ti 0.38 -4.55 -2.11", "Ti -3.98 -2.01 -2.05", "Ti -3.86 2.96 -2.04", "Ti 4.62 -1.84 -1.98"]}, "reacted": {"shape": "three-dimensional", "distances_between_neighbours_ang": [2.47, 2.49, 2.49, 2.52, 2.55, 2.55, 2.66, 3.04, 3.19, 3.23], "each_atom's_nearest_in_the_slab_ang": ["Ti 2.56, Ti 2.72", "Ti 2.51, Ti 2.61, Ti 2.75", "Ti 2.73, Ti 2.76, Ti 2.78, Ti 2.80, Ti 2.81, Ti 2.83", "Ti 2.51, Ti 2.55", "Ti 2.41, Ti 2.75", "Ti 2.53, Ti 2.75, Ti 2.85"], "heights_over_the_clean_slab's_highest_atom_but_H_ang": [2.15, 2.14, 0.06, 1.97, 1.82, 2.01], "slab_bonds_parted": {"Ti–Ti": 10}, "largest_move_of_a_slab_atom_but_H_ang": 3.08, "atoms'_Hirshfeld_moments_muB": [0.0, 0.0, 0.0, 0.0, 0.0, 0.0], "moment_of_the_cell_muB": 10.7, "work_function_eV": 3.96, "distance_to_its_periodic_image_ang": 6.7, "atoms_from_its_middle_ang": ["W 0.37 -1.01 0.46", "W -2.50 0.47 0.45", "W 1.81 -0.19 -1.63", "W 2.41 1.24 0.28", "W -1.96 -1.93 0.13", "W -0.13 1.42 0.32"], "nearest_slab_atoms_ang": ["Ti -2.55 -2.72 -2.07", "Ti -3.87 -0.24 -1.53", "Ti 3.36 2.48 -1.68", "Ti 0.65 2.38 -1.89", "Ti 1.63 3.66 0.28", "Ti 0.24 -2.67 -1.49", "Ti -2.38 2.18 -1.53", "Ti -0.99 -0.18 -1.75", "Ti 1.73 -1.85 -3.81", "Ti 3.16 0.73 -3.86", "Ti 4.59 -0.07 -1.51", "Ti 3.10 -2.69 -1.48", "Ti 0.32 0.66 -4.04"]}}, "lone_adatom": {"binding_against_the_free_atom_eV": {"PBEsol": 6.8, "r²SCAN+rVV10": 5.48, "RPBE": 5.4}, "in_PBEsol": {"each_atom's_nearest_in_the_slab_ang": ["Ti 2.37, Ti 2.38, Ti 2.51"], "heights_over_the_clean_slab's_highest_atom_but_H_ang": [1.54], "largest_move_of_a_slab_atom_but_H_ang": 0.31, "atoms'_Hirshfeld_moments_muB": [0.0], "moment_of_the_cell_muB": 12.5, "work_function_eV": 4.33}}, "free_atom's_unpaired_electrons": {"PBEsol": 6.0, "r²SCAN+rVV10": 6.0, "RPBE": 6.0}, "bulk_metal_cohesive_energy_eV": {"PBEsol": 9.14, "r²SCAN+rVV10": 8.35, "RPBE": 7.65}, "clean_slab_in_PBEsol": {"work_function_eV": 4.47}, "other_runs": "Those of the lone adatom, the clean slab and the other references are in this pair's record of two atoms, and each smaller cluster's in its own.", "notes_on_the_results": {"doubts": ["Under the lone adatom, the slab's own moment changed by -5 μB in PBEsol.", "With 3 and 6 W a reacted structure lies lower in PBEsol, so the intact ones that the energies use are only metastable.", "The program questioned the state or energy of the lone adatom in PBEsol (unconfirmed_state), the flat cluster of 5 in PBEsol (unconfirmed_state), the heaped cluster of 5 in PBEsol (unconfirmed_state), the flat cluster in PBEsol (unconfirmed_state), the heaped cluster in PBEsol (unconfirmed_state) and the clean slab in PBEsol (unconfirmed_state).", "The clean slab is magnetic in PBEsol, r²SCAN+rVV10 and RPBE, which may be an artefact, and the energies there include whatever of that magnetism the metal quenches."]}, "run_times": ["search for a cluster's structures on the learned potential PET-MAD-S v1.6.0 (70 atoms): 398 s on 8 vCPUs (Intel Xeon).", "search for a cluster's structures on the learned potential PET-OMat-S v1.0.0 (70 atoms): 472 s on 8 vCPUs (Intel Xeon).", "PBEsol points of a first look at a cluster (first steps chosen on PET-MAD-S v1.6.0, corrected to them), in the DFT code, 8 runs (70 atoms): 252 to 2,299 s each on 8 vCPUs (AMD EPYC, Intel Xeon).", "PBEsol points of a first look at a cluster (first steps chosen on PET-OMat-S v1.0.0, corrected to them), in the DFT code, 13 runs (70 atoms): 247 to 2,291 s each on 8 vCPUs (AMD EPYC, Intel Xeon).", "PBEsol points that relax a cluster (first steps chosen on PET-OMat-S v1.0.0, corrected to them), in the DFT code, 4 runs (70 atoms): 190 to 1,055 s each on 8 vCPUs (AMD EPYC, AMD EPYC 9755, Intel Xeon).", "PBEsol points that relax a cluster (first steps chosen on PET-MAD-S v1.6.0, corrected to them), in the DFT code (70 atoms): 487 s on 8 vCPUs (AMD EPYC).", "PBEsol points that relax a cluster, with the search for lower states (first steps chosen on PET-OMat-S v1.0.0, corrected to them), in the DFT code, 4 runs (70 atoms): 1,390 to 2,739 s each on 16 vCPUs (AMD EPYC, Intel Xeon).", "r²SCAN+rVV10 points that relax a cluster, with the search for lower states (first steps chosen on PET-OMat-S v1.0.0, corrected to them), in the DFT code, 2 runs (70 atoms): 1,548 to 3,315 s each on 16 vCPUs (Intel Xeon).", "RPBE points that relax a cluster, with the search for lower states (first steps chosen on PET-OMat-S v1.0.0, corrected to them), in the DFT code, 2 runs (70 atoms): 623 to 976 s each on 16 vCPUs (AMD EPYC).", "PBEsol single points of a cluster lifted off its slab, with the search for lower states, in the DFT code, 2 runs (6 atoms): 100 to 176 s each on 8 vCPUs (Intel Xeon)."]}